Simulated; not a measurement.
{"series": "Paramagnetic interstitials in β-Si₃N₄, at the charge -2", "what_changes": "what is there (a small v is a vacancy)", "about": "These values are gathered from the members' own records, and the series may have further members that aren't given here. A pair of members is compared in the methods that have both. The methods disagree on it if two put it in opposite orders, each by more than any stated margin, and it's otherwise too close to tell if one is within that margin. Signs are counted likewise. A percentage is null where the mean size is within the margin. Agreement between methods doesn't show that they're right.", "quantities": [{"quantity": "the principal hyperfine coupling of ¹⁴N, for the shell and along the axis where it's largest in HSE06, in MHz", "methods_and_checks": ["These are calculated by DFT in VASP, in HSE06, a dielectric-dependent PBE0, r²SCAN and PBEsol, all at HSE06's static structure, with no spin–orbit coupling. Even in the hybrids, a small isotropic part can be off by tens of per cent or more for that reason, as each record's tests on radicals show. Each cell has one k-point. For the same spin density a coupling goes as 1/S. Against measured couplings, HSE06's median error in size was 7% for nuclei other than transition-metal guests' own, which passed our check, and 39% for those, which missed it: d³ and d⁵ ions were too small, and the d⁷ and d⁸ ions of Co, Ni and Cu too large."], "members": [{"member": "Ag_i, S = 1/2", "note": "never the lowest charge", "HSE06": 15.9, "DD-PBE0": 15.9, "r²SCAN": 22.3, "PBEsol": 15.4}, {"member": "Au_i, S = 1/2", "note": "never the lowest charge", "HSE06": 46.7, "DD-PBE0": 46.6, "r²SCAN": 52.6, "PBEsol": 43.2}, {"member": "Fe_i, S = 1", "HSE06": -7.74, "DD-PBE0": -7.71, "r²SCAN": -8.6, "PBEsol": -4.64}, {"member": "Ir_i, S = 1/2", "note": "the PAW file's error in its metal's a is large; never the lowest charge", "HSE06": 19.1, "DD-PBE0": 19.2, "r²SCAN": 20.5, "PBEsol": 17.3}, {"member": "N_i, S = 1/2", "note": "never the lowest charge", "HSE06": 76.8, "DD-PBE0": 76.5, "r²SCAN": 92.2, "PBEsol": 65.2}, {"member": "Rh_i, S = 1/2", "note": "never the lowest charge", "HSE06": 21.6, "DD-PBE0": 21.6, "r²SCAN": 22.8, "PBEsol": 19.6}, {"member": "Ta_i, S = 1/2", "note": "the PAW file's error in its metal's a is large; perhaps not the lowest state", "HSE06": 6.33, "DD-PBE0": 6.42, "r²SCAN": 7.47, "PBEsol": 7.15}], "agreement": {"margin": 1.0, "all methods": {"on_each_member's_sign": {"agree": 7, "disagree": 0}, "on_each_pair's_order": {"agree": 19, "disagree": 1, "too_close_to_tell": 1}}, "DD-PBE0 against HSE06": {"on_each_member's_sign": {"agree": 7, "disagree": 0}, "on_each_pair's_order": {"agree": 21, "disagree": 0}, "mean_difference": -0.0257, "mean_absolute_difference_as_percent_of_the_mean_size": 0.3, "mean_absolute_difference_in_changes_between_members_as_percent_of_their_mean_size": 0.5}, "r²SCAN against HSE06": {"on_each_member's_sign": {"agree": 7, "disagree": 0}, "on_each_pair's_order": {"agree": 19, "disagree": 1, "too_close_to_tell": 1}, "mean_difference": 4.37, "mean_absolute_difference_as_percent_of_the_mean_size": 16.6, "mean_absolute_difference_in_changes_between_members_as_percent_of_their_mean_size": 18.8}, "PBEsol against HSE06": {"on_each_member's_sign": {"agree": 7, "disagree": 0}, "on_each_pair's_order": {"agree": 21, "disagree": 0}, "mean_difference": -2.21, "mean_absolute_difference_as_percent_of_the_mean_size": 12.0, "mean_absolute_difference_in_changes_between_members_as_percent_of_their_mean_size": 16.0}}}, {"quantity": "the principal hyperfine coupling of ²⁹Si, for the shell and along the axis where it's largest in HSE06, in MHz", "methods_and_checks": ["These are calculated by DFT in VASP, in HSE06, a dielectric-dependent PBE0, r²SCAN and PBEsol, all at HSE06's static structure, with no spin–orbit coupling. Even in the hybrids, a small isotropic part can be off by tens of per cent or more for that reason, as each record's tests on radicals show. Each cell has one k-point. For the same spin density a coupling goes as 1/S. Against measured couplings, HSE06's median error in size was 7% for nuclei other than transition-metal guests' own, which passed our check, and 39% for those, which missed it: d³ and d⁵ ions were too small, and the d⁷ and d⁸ ions of Co, Ni and Cu too large."], "members": [{"member": "Ag_i, S = 1/2", "note": "never the lowest charge", "HSE06": -193.0, "DD-PBE0": -193.0, "r²SCAN": -210.0, "PBEsol": -203.0}, {"member": "Au_i, S = 1/2", "note": "never the lowest charge", "HSE06": -255.0, "DD-PBE0": -255.0, "r²SCAN": -262.0, "PBEsol": -255.0}, {"member": "Fe_i, S = 1", "HSE06": 72.6, "DD-PBE0": 72.0, "r²SCAN": 58.8, "PBEsol": 46.9}, {"member": "Ir_i, S = 1/2", "note": "the PAW file's error in its metal's a is large; never the lowest charge", "HSE06": -16.9, "DD-PBE0": -17.6, "r²SCAN": -15.4, "PBEsol": -9.65}, {"member": "N_i, S = 1/2", "note": "never the lowest charge", "HSE06": 47.4, "DD-PBE0": 47.5, "r²SCAN": 41.4, "PBEsol": 27.7}, {"member": "Rh_i, S = 1/2", "note": "never the lowest charge", "HSE06": -50.2, "DD-PBE0": -50.7, "r²SCAN": -54.6, "PBEsol": -33.9}, {"member": "Ta_i, S = 1/2", "note": "the PAW file's error in its metal's a is large; perhaps not the lowest state", "HSE06": 42.8, "DD-PBE0": 41.4, "r²SCAN": 33.8, "PBEsol": 33.0}], "agreement": {"margin": 1.0, "all methods": {"on_each_member's_sign": {"agree": 7, "disagree": 0}, "on_each_pair's_order": {"agree": 20, "disagree": 1}}, "DD-PBE0 against HSE06": {"on_each_member's_sign": {"agree": 7, "disagree": 0}, "on_each_pair's_order": {"agree": 21, "disagree": 0}, "mean_difference": -0.443, "mean_absolute_difference_as_percent_of_the_mean_size": 0.5, "mean_absolute_difference_in_changes_between_members_as_percent_of_their_mean_size": 0.4}, "r²SCAN against HSE06": {"on_each_member's_sign": {"agree": 7, "disagree": 0}, "on_each_pair's_order": {"agree": 21, "disagree": 0}, "mean_difference": -7.96, "mean_absolute_difference_as_percent_of_the_mean_size": 8.7, "mean_absolute_difference_in_changes_between_members_as_percent_of_their_mean_size": 5.0}, "PBEsol against HSE06": {"on_each_member's_sign": {"agree": 7, "disagree": 0}, "on_each_pair's_order": {"agree": 20, "disagree": 1}, "mean_difference": -5.95, "mean_absolute_difference_as_percent_of_the_mean_size": 13.1, "mean_absolute_difference_in_changes_between_members_as_percent_of_their_mean_size": 12.2}}}]}